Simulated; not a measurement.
{"reaction": "Zr(N(CH3)2)4 + SiH3NHSiH3 → Zr(N(SiH3)2)(N(CH3)2)3 + HN(CH3)2", "site": "SiH3NHSiH3 stands for an imide bridge. The surface is silicon nitride.", "what": "Exchange. It breaks Zr–N and H–N, and makes Zr–N and H–N.", "about": "In area-selective deposition, unwanted growth often starts at a few sites or flaws of the surface that should stay bare. This is one first reaction at such a site, of a precursor, a fragment of one, an inhibitor, a co-reactant or a by-product. The second reactant is a small molecule that stands for one site of a surface, and its other groups only cap the bonds that would go on into the solid. It's free in the gas, so it lacks the solid's stiffness, crowding and neighbouring sites, and a cap that bends round and binds can set a value or a trend. Each molecule is taken as a monomer, though some dimerise, as many of Al's do. The entropies and rates are those of two free molecules, so they don't give a chance of sticking to a surface. The reaction was listed by rule, so the same pair may react faster in another way, and its molecules may never have been made. A complex may be held by a cap, and needn't be the lowest. Formulas show which atoms were joined at the start, and no multiple bonds.", "method": {"program": "PySCF 2.15.1, in Gaussian basis sets with density fitting. Elements beyond Kr have scalar-relativistic core potentials, and lighter ones no relativity.", "search": "The learned potential OrbMol-v2 searched each molecule's shapes, conformers and spins. It sought the path from random guesses with the bonds half made, and by drawing the free molecules together, and followed each saddle down on both sides. Isomers of one complex are taken to interconvert freely.", "structures": "The lowest few forms of each molecule and the lowest path's saddles were relaxed in ωB97X-D3(BJ), in def2-TZVP with def2-SVP on C and H. So were that path's intermediates, and the reactants' complex and the deepest one where the potential binds them by over 34 kJ/mol, in one whole spin. That functional also gave the harmonic vibrations (by finite differences), the dipoles, the Mayer bond orders and the Hirshfeld charges, whose free atoms are spherical, spin-restricted Hartree–Fock ones.", "energies": "Single points on those structures in def2-TZVPD, with no counterpoise correction. ωB97M-V is the main method, and each molecule has the spin that is lowest in it. Open shells are unrestricted, and so is a singlet saddle, pair's complex or molecule with a partly filled d shell, where ωB97X-D3(BJ) finds that lower. Those states were tested for stability only in that functional, from which the others start. The d⁰ molecules of Cr, Ru and Os were tested too, unless a doubt says otherwise, but are taken as open shells only where all four functionals prefer that by 8 kJ/mol or more, since exact exchange favours it. Other singlet molecules are restricted and untested. r²SCAN has no exact exchange, and usually puts barriers too low. Spin–orbit coupling is left out, but for the levels of free O, OH and halogen atoms, which are from separate first-order PBE0 runs in our DFT code.", "thermal_terms": "Ideal gases at 1 bar, of rigid rotors with unscaled harmonic vibrations, each in one conformer. The entropy of modes under about 100 cm⁻¹ is damped by Grimme's formula. All the methods share these terms.", "rates": "Transition-state theory from the free reactants over each saddle, with Eckart's tunnelling. That is in series with their meeting, as hard spheres 5 Å across, and with the products' parting, by detailed balance with such a meeting (or for a single product, with its falling apart at kT/h). They're forward rates, in the limit of high pressure, with any complex in a steady state. An error of 10 kJ/mol changes one eightfold at 300 °C. The shared entropies' error can be tenfold too, and isn't in the spread."}, "known_errors": ["Against measurements on small molecules, ωB97M-V missed three of our five marks. Its reaction enthalpies are off by 7 kJ/mol on average (8%) in 27 cases with no transition metal, which passed, and by 20 (24%) in 14 with one, which missed. Its 16 rates of abstraction are off threefold on average, which passed. Its 12 other rates are off twentyfold, and their changes between like cases by 106%, which missed. The worst are its only two of transition metals: Ti(NMe2)4 with NH3 is ten million times too slow, for no known reason, and Fe(CO)4 with H2, which changes spin, 20,000 times too fast. Its 20 activation energies are off by 7 kJ/mol (42%), which missed. In that order CCSD(T), which lacks that Ti case, is off by 6%, 16%, elevenfold, eightfold and 21%. Four more cases have no calculated rate. Nearly all the rates are of silanes and germanes, and none is of Mo, W, Ru, Rh or Ir, nor of an exchange between centres, a silylation, an addition to an oxo or a transfer of O.", "In 47 random cases with a rate, most of them small, a separate search from other random starts gave one over ten times higher in 1 (2%), by 300,000 times, and over ten times lower in 2.", "DFT refines only the potential's lowest saddle for a stage, unless that fails. ", "No site's model was checked against a measurement on a surface. So a small difference between two sites may be chance."], "molecules": {"Zr(N(CH3)2)4": {"spin": "singlet", "reacting_bonds": ["Zr–N 2.05 Å, order 0.90"], "charges_e": ["Zr +0.67"], "dipole_D": 0.02, "symmetry_number": 2}, "SiH3NHSiH3": {"spin": "singlet", "reacting_bonds": ["H–N 1.01 Å, order 0.91"], "dipole_D": 0.92, "symmetry_number": 2}, "Zr(N(SiH3)2)(N(CH3)2)3": {"spin": "singlet", "reacting_bonds": ["Zr–N 2.10 Å, order 0.75"], "charges_e": ["Zr +0.69"], "dipole_D": 2.61, "symmetry_number": 1}, "HN(CH3)2": {"spin": "singlet", "reacting_bonds": ["H–N 1.01 Å, order 0.98"], "dipole_D": 1.07, "symmetry_number": 1}}, "reaction_enthalpy_at_298_K_kJ_mol": {"ωB97M-V": -33.1, "PW6B95-D3(BJ)": -37.9, "PBE0-D3(BJ)": -34.2, "r²SCAN-D4": -29.8, "range": "8.1 kJ/mol, 24% of their mean size", "signs": "agree"}, "of_which_zero_point_kJ_mol": 8.1, "reaction_entropy_at_298_K_J_mol_K": -13.9, "ωB97M-V_reaction_free_energy_at_1_bar_kJ_mol": {"100 °C": -28.6, "200 °C": -28.2, "300 °C": -27.9, "400 °C": -27.7}, "paths": [{"whole_spin": "singlet", "tries": 224, "path": "The lowest found. A lower one may exist.", "stages": [{"saddle_between": "the reactants' complex and the products' complex, by descents on the potential, whose saddle is like this one", "imaginary_mode_cm-1": "1008i", "enthalpy_over_the_free_reactants_at_298_K_kJ_mol": {"ωB97M-V": -11.8, "PW6B95-D3(BJ)": -13.1, "PBE0-D3(BJ)": -18.7, "r²SCAN-D4": -14.2, "range": "6.9 kJ/mol, 48% of their mean size", "signs": "agree"}, "of_which_zero_point_kJ_mol": 0.6, "entropy_at_298_K_J_mol_K": -213.0, "parting": ["Zr–N 2.22 Å, order 0.61", "H–N 1.20 Å, order 0.53"], "forming": ["Zr–N 2.43 Å, order 0.37", "H–N 1.42 Å, order 0.32"], "charge_on_the_first_reactants_atoms_e": 0.11, "structure_Å": "Zr 0.00 0.00 0.00; C 1.34 0.58 2.51; H 1.09 -0.49 2.44; H 2.43 0.66 2.65; H 0.85 0.97 3.43; N 0.89 1.30 1.32; C 1.21 2.70 1.39; H 2.30 2.88 1.48; H 0.73 3.19 2.26; H 0.86 3.22 0.49; C -1.53 2.72 -1.01; H -1.13 3.55 -0.40; H -1.96 3.15 -1.93; H -2.36 2.26 -0.45; N -0.52 1.72 -1.31; C 0.56 2.23 -2.14; H 1.30 1.44 -2.33; H 0.19 2.58 -3.12; H 1.09 3.08 -1.66; C 3.00 -0.83 -0.38; H 3.56 -1.47 0.33; H 3.11 0.21 -0.06; H 3.48 -0.94 -1.38; N 1.60 -1.19 -0.43; C 1.38 -2.58 -0.81; H 0.31 -2.81 -0.87; H 1.83 -3.28 -0.08; H 1.82 -2.81 -1.80; C -1.52 -2.26 1.65; H -0.84 -2.93 1.10; H -1.27 -2.34 2.73; H -2.55 -2.67 1.52; N -1.42 -0.90 1.17; C -2.29 0.01 1.88; H -2.12 1.05 1.54; H -2.11 0.00 2.97; H -3.36 -0.22 1.70; Si -0.38 -1.26 -3.42; H -0.99 -0.74 -4.68; H 1.06 -0.88 -3.42; H -0.49 -2.75 -3.46; N -1.18 -0.63 -2.03; H -1.05 0.56 -1.93; Si -2.76 -1.23 -1.66; H -2.72 -2.54 -0.97; H -3.50 -0.24 -0.83; H -3.53 -1.43 -2.92"}], "lowest_complexes_found": [{"what": "the products' complex", "enthalpy_over_the_free_reactants_at_298_K_kJ_mol": {"ωB97M-V": -103.7, "PW6B95-D3(BJ)": -104.0, "PBE0-D3(BJ)": -97.6, "r²SCAN-D4": -92.6, "range": "11.4 kJ/mol, 11% of their mean size", "signs": "agree"}, "entropy_at_298_K_J_mol_K": -209.4, "parting": ["Zr–N 2.50 Å, order 0.29", "H–N 3.08 Å, order 0.00"], "forming": ["Zr–N 2.12 Å, order 0.72", "H–N 1.02 Å, order 0.93"], "other_bonds_between_the_two": ["Zr–Si 3.13 Å, order 0.13"], "charge_on_the_first_reactants_atoms_e": 0.23}, {"what": "the reactants' complex", "enthalpy_over_the_free_reactants_at_298_K_kJ_mol": {"ωB97M-V": -42.1, "PW6B95-D3(BJ)": -47.0, "PBE0-D3(BJ)": -41.1, "r²SCAN-D4": -32.6, "range": "14.4 kJ/mol, 35% of their mean size", "signs": "agree"}, "entropy_at_298_K_J_mol_K": -231.4, "parting": ["Zr–N 2.22 Å, order 0.51", "H–N 1.01 Å, order 0.89"], "forming": ["Zr–N 2.39 Å, order 0.34", "H–N 2.95 Å, order 0.00"], "other_bonds_between_the_two": ["N–Si 2.03 Å, order 0.55"], "charge_on_the_first_reactants_atoms_e": 0.14}]}], "rates": {"°C": [100, 200, 300, 400], "log10_rate_constant_cm3_per_molecule_and_s": {"ωB97M-V": [-15.8, -15.8, -15.7, -15.6], "PW6B95-D3(BJ)": [-15.6, -15.6, -15.6, -15.5], "PBE0-D3(BJ)": [-14.8, -15.0, -15.1, -15.1], "r²SCAN-D4": [-15.4, -15.5, -15.5, -15.4], "range": [1.0, 0.8, 0.6, 0.5]}, "ωB97M-V_log10_chance_per_collision": [-6.2, -6.3, -6.3, -6.2], "ωB97M-V_limited_at_300_°C_by": "a saddle", "ωB97M-V_tunnelling_factor_at_the_highest_saddle": [1.0, 1.0, 1.0, 1.0]}, "doubts": ["Some of these results are doubtful; see the notes after them."], "notes_on_the_results": {"doubts": ["Its highest saddle lies below the free reactants in electronic energy, where transition-state theory overstates the rate. No barrier was sought on the way into the complex before it."]}, "run_times": ["search over shapes, conformers and spins, with the learned potential OrbMol-v2, 2 runs (37 atoms): 147 to 177 s each on 16 vCPUs (AMD EPYC).", "ωB97X-D3(BJ) relaxations and vibrations, and single points in four functionals, in PySCF (37 atoms): 5,723 s on 16 vCPUs (AMD EPYC).", "search over shapes, conformers and spins, with the learned potential OrbMol-v2, 2 runs (10 atoms): 15 to 25 s each on 4 vCPUs (AMD EPYC).", "ωB97X-D3(BJ) relaxations and vibrations, and single points in four functionals, in PySCF, 2 runs (10 atoms): 95 to 154 s each on 4 vCPUs (AMD EPYC, Intel Xeon).", "ωB97X-D3(BJ) relaxations and vibrations, and single points in four functionals, in PySCF (37 atoms): 4,312 s on 32 vCPUs (AMD EPYC).", "search for a reaction's path, with the learned potential OrbMol-v2 (47 atoms): 2,643 s on 16 vCPUs (AMD EPYC).", "ωB97X-D3(BJ) saddle search and vibrations, and single points in four functionals, in PySCF (47 atoms): 13,389 s on 32 vCPUs (AMD EPYC).", "ωB97X-D3(BJ) relaxation of a complex, its vibrations, and single points in four functionals, in PySCF, 2 runs (47 atoms): 12,456 to 12,958 s each on 32 vCPUs (AMD EPYC, Intel Xeon).", "search for a reaction's path, with the learned potential OrbMol-v2 (47 atoms): 2,136 s on 32 vCPUs (AMD EPYC)."]}